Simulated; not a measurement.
{"material": "Fm-3m TbAs(100) on Fd-3m ZnGa₂O₄(100)", "family": "metals on semiconductors and insulators", "design": {"substrate": "ZnGa2O4", "film": "TbAs", "fit": 1}, "method": "One abrupt interface between two stoichiometric slabs in vacuum, at 0 K, with the film strained to the substrate. Indices are on the axes of each space group's standard setting. Each crystal was relaxed beforehand in r²SCAN+rVV10 in VASP. The learned potential PET-MAD ranked its faces and endings, and with D3 chose the arrangement, and but for magnetic metals and some other magnets set the film's thinning and inner displacements and each slab's far face, which DFT holds as they are. r²SCAN+rVV10 in our DFT code (PAW, 480 eV, dipole correction) relaxed up to 6 Å on each side of the interface, and the same atoms of each slab alone, for up to three pairs of endings. The values are those of the pair with the highest work of separation less the cost of its two cuts, which is the potential's less what the bare slabs gain in DFT. Band edges are those of the unstrained bulk crystals in HSE06, plus any spin–orbit shift from r²SCAN in VASP, lined up by the atoms' potentials in each slab's middle, and followed to the interface along any field there.", "check_against_measurements": {"summary": "The barriers were compared with published measurements on 249 pairs, whatever face was measured and with a pair's two barriers related by its measured gap, and were 0.45 eV off for electrons and 0.53 for holes (root mean square), with the largest misses on wide gaps. Their differences between two substrates under one metal beat predicting none, though for electrons only narrowly without the gaps of over 5 eV, but those between two metals on one substrate didn't: they were 0.44 eV off against 0.38, though 70% of those measured at 0.2 eV or more had the right sign. The works were compared with those of 62 pairs, mostly from liquid drops on ceramics or glass and then raised by 28% (the median by which the solid metals' calculated surface energies exceed their liquids' measured surface tensions), and were 0.76 J/m² too high on average, most of all on nitrides, SiC and diamond, and their differences were worse than predicting none (1.04 against 0.54 J/m²). The dipole is unchecked. Where two metals' barriers were calculated to differ by 0.65 eV or more, the measured difference was typically a third of that, so a ranking of metals is the calculation's, and may not hold in real contacts. The 25 electron barriers that were calculated at 0.6 eV or less, with 1.5 eV or more for holes, were 0.5 eV too low on average. About a fifth of the library was added after this comparison: most of its magnets, ordered alloys and semimetals, every crystal of over 24 atoms, and those with Pr, Nd or a noble gas. Eleven electron barriers with those metals, seven of them Cr's, were then 0.77 eV off, or 0.43 without Cr on BN, which was 2.2 eV too low. Three more were stopped unfinished.", "properties": {"electron barrier": {"bar": "missed, with an error in a change of substrate of 0.63 eV, against a bar of 0.40 and 1.31 for predicting no change", "least_change_taken_as_resolved": "0.65 eV"}, "hole barrier": {"bar": "missed, with an error in a change of substrate of 0.80 eV, against a bar of 0.40 and 1.71 for predicting no change", "least_change_taken_as_resolved": "0.8 eV"}}, "failed": {"a barrier's change between two metals on one substrate": "an error of 0.44 eV, against a bar of 0.40 and 0.38 for predicting no change", "work of separation": "an error in a change of 1.04 J/m², against a bar of 0.45 and 0.54 for predicting no change"}}, "known_limit": "Against measurements of liquid metals on crystals with a gap, this method's works of separation did worse than predicting no change. They are those of ideal, clean faces, and can be many times the measured ones, above all on diamond, SiC and nitrides. Where our DFT code holds a lanthanide's 4f shell in the core, it uses pslibrary's PAW files with an added f projector. That projector was set by agreement with VASP, so a repeat in VASP isn't wholly independent. Our DFT code often warns that a k-mesh, which is shifted off Γ, lacks the crystal's symmetry. For 107 bulk crystals with that warning, the HSE06 gaps were within 0.1 eV of VASP's. Its effect on the slabs is untested.", "warnings": ["The 4f electrons of Tb are held in the core, as for a trivalent atom, by pslibrary's PAW files with an added f projector that was set by agreement with VASP.", "Nothing tests how far the two crystals would react in time, or whether this interface could be grown. Other faces, endings or oxygen contents can give very different values."], "caution": "Some of these results are doubtful; see the notes after them.", "substrate": {"formula": "ZnGa2O4", "space_group": "Fd-3m", "lattice_lengths_A": [8.322, 8.322, 8.322], "face": "(100)", "cells_in_the_ending": 1, "outer_planes_before_relaxing": "GaO₂, Zn at 1.1 Å, Ga₂O₄ at 2.2 Å (the cut goes through a plane of Ga₂O₄, and leaves it partly filled, with GaO₂)", "on_the_relaxed_bare_face": "each element's outermost atom lies at a depth of 0.0 Å for O, 0.4 Å for Ga and 1.0 Å for Zn", "hse06_gap_eV": 4.42, "r2scan_rvv10_gap_without_spin_orbit_coupling_eV": 3.2, "spin_orbit_coupling_included": true, "bare_ionisation_energy_eV": 9.75, "bare_electron_affinity_eV": 5.33}, "film": {"formula": "TbAs", "space_group": "Fm-3m", "lattice_lengths_A": [5.824, 5.824, 5.824], "face": "(100)", "cells_in_the_ending": 1, "outer_planes_before_relaxing": "TbAs, TbAs at 2.9 Å", "on_the_relaxed_bare_face": "each element's outermost atom lies at a depth of 0.0 Å for As and 0.1 Å for Tb", "note": "The lattice lengths are the unstrained crystal's, and the bare levels the strained film's.", "bare_work_function_eV": 4.02}, "fit": "2 cells of TbAs(100) on 1 of ZnGa₂O₄(100), with [010] along [011], in 34.6 Å² and 79 atoms; the film is strained by +1.0% and +1.0% in the plane and −0.1% along its normal", "values": {"electron_barrier_eV": 0.79, "hole_barrier_eV": 3.63, "work_of_separation_J_per_m2": 1.89, "shortest_distance_across_A": 2.15, "interface_dipole_eV": -2.1}, "standard_errors": {"work_of_separation_J_per_m2": 0.01, "electron_barrier_eV": 0.26, "hole_barrier_eV": 0.26, "interface_dipole_eV": 0.6, "shortest_distance_across_A": 0.01}, "definitions": {"electron_barrier_eV": "The substrate's conduction edge less the Fermi level.", "hole_barrier_eV": "The Fermi level less the substrate's valence edge.", "work_of_separation_J_per_m2": "The energy to part the interface into two relaxed slabs, with the film still strained.", "shortest_distance_across_A": "The shortest distance between an atom of the substrate and one of the film.", "interface_dipole_eV": "How far joining raises the film's levels against the substrate's, from where a common vacuum level puts them.", "standard_errors": "Rough allowances for tied endings, a field in a slab, charge in r²SCAN's bands or a semimetal's gap on the k-mesh. They aren't statistical, and leave out the method's own error."}, "search": ["the learned potential PET-MAD, with D3's dispersion, relaxed 32 placings of 2 pairs of endings, and has a work of separation of 1.90 J/m² for this one", "ZnGa₂O₄ ends, before relaxing and in one cell of its face, in GaO₂, Zn at 1.1 Å, Ga₂O₄ at 2.2 Å (the cut goes through a plane of Ga₂O₄, and leaves it partly filled, with GaO₂)", "TbAs ends, before relaxing and in one cell of its face, in TbAs, TbAs at 2.9 Å", "the potential has no spin, and was given Y in place of Tb"], "other_endings": ["in the same DFT with ZnGa₂O₄ ending in another arrangement of the same planes, which ranks 0.01 J/m² behind: electron barrier 0.28 eV, hole barrier 4.14 eV, dipole −0.89 eV and work of separation 1.87 J/m², with a bare ionisation energy of 9.05 eV for ZnGa₂O₄ and Tb–O nearest across (its joined cell's furthest atom, of Ga, moved 0.47 Å; less sure, for charge in r²SCAN's own bands)", "another pair of endings ties with the first, in this ranking or in the potential's alone, so its values could have come first"], "bonding": "shortest distance across 2.15 Å (Tb–O, the film's atom first); contacts within 1.17 times their covalent radii and 0.7 Å of both atoms' shortest: Tb–O 5.8 per nm² at 2.15–2.16 Å, As–Ga 2.9 per nm² at 2.49 Å", "structure": {"cell_A": [[5.885, 0.0, 0.0], [0.0, 5.885, 0.0], [0.0, 0.0, 43.2]], "symbols": "O O Ga Zn O O Ga Ga O O Zn O O Ga Ga O O Zn O O Ga Ga O O Zn O O Ga Ga O O Zn O O Ga Ga O O Zn O O Ga Ga O O Zn O O Ga Ga O O Zn O O Ga Ga O O Zn Ga O O Tb As Tb As Tb As Tb As Tb As Tb As Tb As Tb As", "substrate_atoms": 63, "positions_from_the_learned_potential_A": [[4.22, 3.88, 6.75], [1.43, 2.68, 6.73], [5.84, 3.44, 7.1], [2.92, 3.0, 7.79], [5.83, 1.24, 8.89], [0.06, 4.54, 8.84], [4.43, 5.83, 9.04], [1.42, 0.06, 9.09], [2.9, 4.62, 9.1], [2.95, 1.31, 9.01], [0.01, 2.87, 10.02], [1.61, 0.03, 11.03], [4.27, 5.87, 11.0], [2.96, 1.48, 11.05], [2.93, 4.42, 11.07], [4.28, 2.95, 11.15], [1.61, 2.94, 11.15], [5.87, 0.0, 12.13], [2.94, 4.28, 13.05], [2.94, 1.61, 13.05], [1.47, 2.94, 13.14], [4.41, 2.94, 13.14], [-0.0, 1.61, 13.24], [-0.0, 4.28, 13.24], [2.94, -0.0, 14.18], [4.55, 2.94, 15.13], [1.34, 2.94, 15.13], [-0.0, 4.41, 15.22], [-0.0, 1.47, 15.22], [1.34, -0.0, 15.32], [4.55, -0.0, 15.32], [2.94, 2.94, 16.26], [-0.0, 1.34, 17.21], [-0.0, 4.55, 17.21], [4.41, -0.0, 17.3], [1.47, -0.0, 17.3], [2.94, 4.55, 17.4], [2.94, 1.34, 17.4], [0.0, 2.94, 18.34], [1.61, -0.0, 19.29], [4.28, -0.0, 19.29], [2.94, 1.47, 19.38], [2.94, 4.41, 19.38], [4.28, 2.94, 19.48], [1.61, 2.94, 19.48], [5.88, 5.86, 20.37], [2.94, 4.28, 21.4], [2.95, 1.61, 21.4], [1.47, 2.92, 21.44], [4.4, 2.97, 21.44], [5.85, 1.61, 21.5], [0.02, 4.27, 21.54], [3.05, 0.0, 22.53], [4.57, 2.95, 23.54], [1.28, 2.88, 23.43], [0.05, 4.41, 23.49], [5.8, 1.42, 23.4], [1.34, 0.09, 23.73], [4.68, 5.81, 23.62], [2.91, 2.93, 24.69], [1.9, 0.11, 25.56], [1.68, 4.17, 25.66], [3.33, 1.26, 25.61], [1.1, 0.96, 36.33], [1.1, 3.9, 36.47], [1.1, 3.9, 33.55], [1.1, 0.96, 33.52], [1.1, 0.94, 30.63], [4.03, 0.98, 30.66], [1.1, 3.88, 27.73], [0.99, 0.96, 27.69], [4.04, 3.9, 36.33], [4.04, 0.96, 36.47], [4.04, 0.96, 33.55], [4.04, 3.9, 33.52], [4.04, 3.92, 30.61], [1.12, 3.89, 30.67], [4.01, 1.08, 27.67], [4.1, 4.0, 27.78]], "relaxed_positions_A": [[4.22, 3.88, 6.75], [1.43, 2.68, 6.73], [5.84, 3.44, 7.1], [2.92, 3.0, 7.79], [5.83, 1.24, 8.89], [0.06, 4.54, 8.84], [4.43, 5.83, 9.04], [1.42, 0.06, 9.09], [2.9, 4.62, 9.1], [2.95, 1.31, 9.01], [0.01, 2.87, 10.02], [1.61, 0.03, 11.03], [4.27, 5.87, 11.0], [2.96, 1.48, 11.05], [2.93, 4.42, 11.07], [4.28, 2.95, 11.15], [1.61, 2.94, 11.15], [5.87, 0.0, 12.13], [2.94, 4.28, 13.05], [2.94, 1.61, 13.05], [1.47, 2.94, 13.14], [4.41, 2.94, 13.14], [0.0, 1.61, 13.24], [0.0, 4.28, 13.24], [2.94, 0.0, 14.18], [4.55, 2.94, 15.13], [1.34, 2.94, 15.13], [0.0, 4.41, 15.22], [0.0, 1.47, 15.22], [1.34, 0.0, 15.32], [4.55, 0.0, 15.32], [2.94, 2.94, 16.26], [0.0, 1.34, 17.21], [0.0, 4.55, 17.21], [4.41, 0.0, 17.3], [1.47, 0.0, 17.3], [2.94, 4.55, 17.4], [2.94, 1.34, 17.4], [0.0, 2.94, 18.34], [1.61, 0.0, 19.29], [4.28, 0.0, 19.29], [2.94, 1.47, 19.38], [2.94, 4.41, 19.38], [4.28, 2.94, 19.48], [1.61, 2.94, 19.48], [5.89, 5.83, 20.41], [2.96, 4.29, 21.38], [2.97, 1.61, 21.37], [1.5, 2.94, 21.46], [4.43, 2.97, 21.45], [5.88, 1.61, 21.46], [0.03, 4.24, 21.58], [3.05, 0.01, 22.54], [4.59, 2.88, 23.51], [1.36, 2.83, 23.43], [0.03, 4.35, 23.65], [5.85, 1.37, 23.33], [1.37, 0.06, 23.62], [4.69, 5.81, 23.57], [2.95, 2.76, 24.63], [1.59, 0.05, 25.52], [0.67, 4.3, 25.47], [3.1, 1.08, 25.54], [0.62, 0.97, 36.21], [0.62, 3.91, 36.35], [0.63, 3.91, 33.43], [0.62, 0.97, 33.4], [0.64, 0.95, 30.53], [3.57, 0.97, 30.54], [0.53, 3.88, 27.58], [0.59, 0.99, 27.59], [3.56, 3.91, 36.21], [3.57, 0.97, 36.35], [3.57, 0.97, 33.43], [3.57, 3.91, 33.4], [3.55, 3.91, 30.47], [0.61, 3.9, 30.53], [3.61, 1.03, 27.62], [3.49, 3.95, 27.44]], "largest_force_eV_per_A": 0.028}, "notes_on_the_results": {"warnings": ["ZnGa₂O₄'s bare levels, and so the dipole, are those of its partly filled plane, and may be far from a real surface's. So may the line-up, where the crystals hardly bond.", "TbAs has few states at its Fermi level, which its faces, strain or doping can therefore move, and it's calculated without spin–orbit coupling.", "The joined cell has rearranged, moving an atom of O in ZnGa₂O₄ by 2.3 Å, and another search could end elsewhere."]}, "run_times": ["structure search with the learned potential PET-MAD and D3 (79 atoms): 306 s on 16 vCPUs (AMD EPYC).", "r²SCAN+rVV10 potentials and edges of a bulk crystal in our DFT code (14 atoms): 4 s on 16 vCPUs (AMD EPYC).", "HSE06 band edges of a bulk crystal in our DFT code (14 atoms): 18 s on 16 vCPUs (Intel Xeon).", "r²SCAN+rVV10 relaxation of a slab in our DFT code, 5 runs (16 to 79 atoms): 24 to 487 s each on 16 vCPUs (AMD EPYC, Intel Xeon).", "r²SCAN+rVV10 single point of a slab in our DFT code, 2 runs (79 atoms): 190 to 207 s each on 60 vCPUs (AMD EPYC).", "r²SCAN+rVV10 single point of a slab in our DFT code, 3 runs (16 to 63 atoms): 29 to 182 s each on 16 vCPUs (AMD EPYC)."]}